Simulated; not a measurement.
{"film": "amorphous In–Zn oxide (In:Zn = 5:1)", "defect": "an added N₂ molecule", "series": "N₂ molecules in amorphous In–Zn oxide (In:Zn = 5:1), from site to site", "method": "Plane-wave PAW DFT in our DFT code, at the one k-point (¼, ¼, ¼) and at the film's own fixed lattice. r²SCAN found the structures, with the middle of a smooth cutoff at 330 eV in the searches and then at 540 eV. HSE06, DD-PBE0 and HISS are single points at those structures, at 510 eV. DD-PBE0 has 1/ε∞ = 0.244 of exact exchange, by the film's calculated ε∞, and HISS is a double range-separated hybrid. An even number of electrons was relaxed without spin, and then tested for a lower magnetic state in r²SCAN, but not in the hybrids. \"HSE06, relaxed\" is no single point, but has each structure converged again in HSE06. At each charge DFT relaxed starting structures about the site. Where a first round of those gave a form of the wanted sort, with an even number of electrons, a learned potential proposed more. The lowest form of that sort was taken, which needn't be the lowest in the cell. Where hops were searched, it then settled, step by step, into any lower minimum that it reaches with its charge kept, either over less than 0.2 eV or, if that minimum is no hop away, by a way no higher than its lowest hop. The film wasn't annealed about it. Only whole, neutral N₂ was searched. The first starts lay within about 3.5 Å of the chosen O, and were followed wherever they relaxed to. No dispersion correction was added, which would lower a molecule's energy in the film. Its turning and rattling are treated as harmonic vibrations, which is crude in a wide void. A hop moves the defect by over 1.5 Å, or changes which anions are bonded to each other. It keeps its charge all the way, and in r²SCAN has a barrier back of at least 0.15 eV. Ways on which the charge leaves for a band weren't aimed at, and don't count. A hop may only cross the void that it's in, and leaving that can take several times as much, so the lowest doesn't show how mobile it is. It starts beside its cell's widest void, so the barriers to leaving that are probably higher than those between narrower places. A hop's barrier is r²SCAN's highest saddle over the start, with no zero-point energy or correction for images. Where it has several, those within 0.1 eV of that one were tested too, and some lower ones, as where its prefactor is large. Its rate adds the waiting time over any of them that lengthens the wait by a quarter or more in some method. An untested one may still be the slowest. A rate is along that one way, and counts no time in any minimum but the start. A hop's end may fall further. A single hop may be undone, so these aren't the activation energies of diffusion. Climbing-image nudged elastic bands (NEBs) ran towards the likeliest neighbouring minima. A saddle was sought at each hump, and any that converged was relaxed down both sides, until saddles, or NEBs with no hump, joined the two ends, or a few rounds had run. The lowest hops found are given, with each sort of end in turn. Rates are from harmonic transition-state theory with quantum modes and no thermal expansion, times Skodje and Truhlar's tunnelling factor for a parabolic barrier. A prefactor is one saddle's rate divided by exp(−barrier/kT), so it includes the zero-point energy, which the barrier leaves out. Every method's rate has r²SCAN's prefactor, in which any other mode within 15 cm⁻¹ of zero counts as 15. The modes are the whole cell's, at the lower cutoff. Structures and charges are r²SCAN's. A way that was still unjoined after a few rounds of NEBs was dropped, unless those put it under every joined hop, in which case more were run. In, Ga and Zn count as bonded to O, F or N within 2.65, 2.35 and 2.5 Å, and to Cl within 0.35 more. Two anions are bonded within 2.1 Å, or 2.3 with Cl. A metal's count of O leaves out an added O₂. Its bond to O is broken or made if it passes that length by 0.15 Å on both sides.", "film's_making": "The film is modelled by 7 cubic, periodic and stoichiometric cells of 174 atoms, with no surface and no hydrogen of their own. A learned potential cooled each from a melt, at 30 K/ps from 1,900 to 700 K, at no pressure. Most compositions were cooled more slowly, but those like this one then tend to crystallise. 1 more of this film's cells was dropped for beginning to crystallise. r²SCAN relaxed the cells to zero pressure, though a cube keeps a shear stress of about 1 GPa, and aged them: it put a vacancy (neutral, and +2) or a proton at each O, or a hydride beside each metal atom, relaxed, undid that and relaxed again, and kept any form that was over 0.04 eV lower with no O–O or metal–metal bond. A wider search can still find lower ones. A sputtered or ALD film isn't made so, and its structure may differ.", "known_errors": "At 14 sites of seven such defects in two compositions, r²SCAN's search was repeated with about twice the starts and paths. Two, of F and Cl in an O's place, found lower starts and hadn't ended. Of the others' 14 lowest barriers, eight stayed within 0.05 eV, and six fell, by 3 to 23%, so a lower hop is often missed. Converged again in cells four times as large, in r²SCAN at the lower cutoff, 13 barriers moved by 0.06 eV (root mean square; 4% of their mean), and one of them by about 20%. Another, which moves 26 atoms, didn't converge there. At the same structures, 94 r²SCAN barriers, none of them O₂'s, differed in VASP by 0.05 eV (root mean square; 4% of their mean), and the oxide ion's by 9%. Against the RPA at the same structures, 131 barriers of F, Cl, N₂ and the oxide ion differed by 8% in r²SCAN, 4% in HSE06, 5% in DD-PBE0 and 14% in HISS (root mean squares, over their mean of 1.3 eV). These defects' prefactors weren't tested, and nor was the harmonic approximation.", "lab_check": "We know of no measured barrier or rate that is surely this defect's, so these values are unchecked.", "cell": {"atoms": "In60 Zn12 O102", "side_Å": 13.31, "film's_density_g/cm³": 6.63}, "site": "cell 2, site 143, an O that was chosen beside its cell's widest void", "charges": [{"charge": "0", "start": {"it_is": "an N₂ molecule", "bonds": ["N–N at 1.095 Å"], "its_anions": [{"atom": "N", "its_metals_(and_how_many_O_each_has)": "none", "Bader_charge_e": -0.03}, {"atom": "N", "its_metals_(and_how_many_O_each_has)": "none", "Bader_charge_e": -0.06}]}, "search": "12 relaxations at neighbouring places, 12 NEBs and 11 saddles, some of which may be the same", "hops": [{"hop": "N₂ moves to another place", "its_move_Å": 3.93, "saddles_on_the_way": 3, "film's_change": {"furthest_move": "N by 4.12 Å", "move_over_0.5_Å": "2 N, 2 Zn and 3 O", "bonds_broken": "1 In–O and 3 Zn–O", "bonds_made": "3 In–O and 1 Zn–O"}, "saddle": {"its_unstable_mode_moves_most": "N", "bonds": ["N–N at 1.101 Å"], "its_anions": [{"atom": "N", "its_metals_(and_how_many_O_each_has)": "Zn at 2.48 Å (4 O)", "Bader_charge_e": -0.04}, {"atom": "N", "its_metals_(and_how_many_O_each_has)": "none", "Bader_charge_e": -0.09}], "atoms_within_3.5_Å_of_the_moving_N_xyz": "N 0.00 0.00 0.00; N 0.63 0.70 -0.57; Zn -0.30 2.19 1.19; O -1.72 -1.68 -0.80; O 0.52 0.92 2.37; Zn -2.39 0.00 -1.16; In 2.06 -0.36 1.89; O 0.72 -0.13 -2.73; O 3.01 -0.39 -0.02; O -1.75 -1.41 2.28; O -0.23 3.18 -0.55; In -1.38 -3.00 0.79; In 2.73 -0.17 -2.04; O -2.25 2.06 1.64", "imaginary_wavenumber_cm⁻¹": 144}, "end": {"it_is": "an N₂ molecule", "bonds": ["N–N at 1.098 Å"], "its_anions": [{"atom": "N", "its_metals_(and_how_many_O_each_has)": "none", "Bader_charge_e": -0.04}, {"atom": "N", "its_metals_(and_how_many_O_each_has)": "In at 2.63 Å (5 O)", "Bader_charge_e": -0.09}]}, "end_over_the_start_eV": {"r²SCAN": 1.19, "HSE06": 1.28, "DD-PBE0": 1.27, "HISS": 1.23}, "barrier_eV": {"r²SCAN": 1.73, "HSE06": 1.77, "DD-PBE0": 1.76, "HISS": 1.7, "HSE06, relaxed": 1.8}, "barrier's_range_across_methods": {"eV": 0.1, "percent_of_their_mean": 6}, "zero-point_change_eV": 0.08, "rates": {"100 °C": {"prefactor_THz": 0.029, "log10_of_the_rate_per_second": {"r²SCAN": -12.9, "HSE06": -13.4, "DD-PBE0": -13.4, "HISS": -12.4, "HSE06, relaxed": -13.8}, "range_in_decades": 1.4}, "250 °C": {"prefactor_THz": 0.038, "log10_of_the_rate_per_second": {"r²SCAN": -6.1, "HSE06": -6.5, "DD-PBE0": -6.4, "HISS": -5.8, "HSE06, relaxed": -6.7}, "range_in_decades": 1.0}, "400 °C": {"prefactor_THz": 0.042, "log10_of_the_rate_per_second": {"r²SCAN": -2.3, "HSE06": -2.6, "DD-PBE0": -2.6, "HISS": -2.1, "HSE06, relaxed": -2.8}, "range_in_decades": 0.8}}, "notes": ["At the end, relaxing in HSE06 led to another structure, with a move of 1.6 Å, so that has no value."]}], "barriers_of_the_other_hops_that_were_found,_in_r²SCAN_at_the_lower_cutoff_eV": [1.74, 1.76]}], "note_on_the_runs": "A run of rough relaxations has up to four, with the time of all and the steps of the longest.", "run_times": ["rough r²SCAN relaxations of a search, in our DFT code, 3 runs (176 atoms): 891 to 1,759 s each on 4 vCPUs (AMD EPYC, AMD EPYC 9755, Intel Xeon).", "rough r²SCAN bands, with their saddles and descents, in our DFT code, 12 runs (176 atoms): 189 to 7,270 s each on 4 vCPUs (AMD EPYC, AMD EPYC 9755, Intel Xeon).", "r²SCAN saddle search and single point, in our DFT code (176 atoms): 424 s on 8 vCPUs (AMD EPYC 9755).", "single points in HSE06, DD-PBE0, HISS, with the search for lower states, in our DFT code, 2 runs (176 atoms): 41 s each on one H100.", "HSE06 saddle search and single point, in our DFT code (176 atoms): 35 s on one H100.", "r²SCAN relaxation and single point, in our DFT code (176 atoms): 311 s on 8 vCPUs (AMD EPYC 9755).", "HSE06 relaxation and single point, in our DFT code (176 atoms): 28 s on one H100.", "the whole cell's rough r²SCAN force constants, by finite differences, in our DFT code, 2 runs (176 atoms): 241 to 256 s each on one H100."]}